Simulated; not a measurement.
{"material": "P6₃mc CdSe(10-10) on P6₃mc BeO(11-20)", "family": "junctions of semiconductors and insulators", "design": {"substrate": "BeO", "film": "CdSe", "fit": 1}, "method": "One abrupt interface between two stoichiometric slabs in vacuum, at 0 K, with the film strained to the substrate. Indices are on the axes of each space group's standard setting. Each crystal was relaxed beforehand in r²SCAN+rVV10 in VASP. The learned potential PET-MAD ranked its faces and endings, and with D3 chose the arrangement, and but for magnetic metals and some other magnets set the film's thinning and inner displacements and each slab's far face, which DFT holds as they are. r²SCAN+rVV10 in our DFT code (PAW, 480 eV, dipole correction) relaxed up to 6 Å on each side of the interface, and the same atoms of each slab alone, for up to three pairs of endings. The values are those of the pair with the highest work of separation less the cost of its two cuts, which is the potential's less what the bare slabs gain in DFT. Band edges are those of the unstrained bulk crystals in HSE06, plus any spin–orbit shift from r²SCAN in VASP, lined up by the atoms' potentials in each slab's middle, and followed to the interface along any field there.", "check_against_measurements": {"summary": "The valence offsets were compared with published measurements on 103 pairs, whatever face was measured, and the conduction offsets on 40, many of them derived from measured gaps. They were 0.91 and 0.93 eV off (root mean square). Half of the valence offsets were within 0.38 eV, but 19 missed by over 1 eV, and the worst by 3.9 eV. Sorted afterwards, those with a face that is said to be made neutral by a partly filled plane, or with a warning of a field, did no better than predicting no change, and those with a gap of over 6 eV were about 1.2 eV off. The work and the dipole are unchecked. About a fifth of the library was added after this comparison: most of its magnets, ordered alloys and semimetals, every crystal of over 24 atoms, and those with Pr, Nd or a noble gas.", "properties": {"valence offset": {"bar": "missed, with a mean error in a change of 0.92 eV, against a bar of 0.35 and 1.76 for predicting no change", "least_change_taken_as_resolved": "0.95 eV"}, "conduction offset": {"bar": "missed, with a mean error in a change of 0.70 eV, against a bar of 0.35 and 1.42 for predicting no change", "least_change_taken_as_resolved": "0.95 eV"}}}, "warnings": ["Nothing tests how far the two crystals would react in time, or whether this interface could be grown. Other faces, endings or oxygen contents can give very different values."], "substrate": {"formula": "BeO", "space_group": "P6_3mc", "lattice_lengths_A": [2.689, 2.689, 4.366], "face": "(11-20)", "cells_in_the_ending": 1, "outer_planes_before_relaxing": "Be₂O₂, Be₂O₂ at 1.3 Å, Be₂O₂ at 2.7 Å", "on_the_relaxed_bare_face": "each element's outermost atom lies at a depth of 0.0 Å for O and 0.2 Å for Be", "hse06_gap_eV": 9.59, "r2scan_rvv10_gap_without_spin_orbit_coupling_eV": 8.51, "spin_orbit_coupling_included": false, "bare_ionisation_energy_eV": 8.56, "bare_electron_affinity_eV": -1.03}, "film": {"formula": "CdSe", "space_group": "P6_3mc", "lattice_lengths_A": [4.328, 4.328, 7.049], "face": "(10-10)", "cells_in_the_ending": 1, "outer_planes_before_relaxing": "CdSe, CdSe at 1.2 Å", "on_the_relaxed_bare_face": "each element's outermost atom lies at a depth of 0.0 Å for Se and 0.8 Å for Cd", "note": "The lattice lengths are the unstrained crystal's, and the bare levels the strained film's.", "hse06_gap_eV": 1.46, "r2scan_rvv10_gap_without_spin_orbit_coupling_eV": 1.08, "spin_orbit_coupling_included": true, "bare_ionisation_energy_eV": 6.22, "bare_electron_affinity_eV": 4.76}, "fit": "2 cells of CdSe(10-10) on 3 of BeO(11-20), with [1-210] along [0001], in 61.0 Å² and 192 atoms; the film is strained by +0.9% and −0.9% in the plane and +0.0% along its normal", "values": {"valence_offset_eV": 2.7, "conduction_offset_eV": -5.44, "work_of_separation_J_per_m2": 0.27, "shortest_distance_across_A": 2.41, "interface_dipole_eV": 0.35, "alignment": "straddling (type I), with the lower conduction edge in CdSe and the higher valence edge in CdSe"}, "standard_errors": {}, "definitions": {"valence_offset_eV": "The film's valence edge less the substrate's.", "conduction_offset_eV": "The film's conduction edge less the substrate's.", "work_of_separation_J_per_m2": "The energy to part the interface into two relaxed slabs, with the film still strained.", "shortest_distance_across_A": "The shortest distance between an atom of the substrate and one of the film.", "interface_dipole_eV": "How far joining raises the film's levels against the substrate's, from where a common vacuum level puts them."}, "search": ["the learned potential PET-MAD, with D3's dispersion, relaxed 32 placings, and has a work of separation of 0.34 J/m² for this one", "BeO ends, before relaxing and in one cell of its face, in Be₂O₂, Be₂O₂ at 1.3 Å, Be₂O₂ at 2.7 Å", "CdSe ends, before relaxing and in one cell of its face, in CdSe, CdSe at 1.2 Å"], "other_endings": [], "bonding": "shortest distance across 2.41 Å (Se–Be, the film's atom first); contacts within 1.17 times their covalent radii and 0.7 Å of both atoms' shortest: Se–Be 1.6 per nm² at 2.41 Å", "structure": {"cell_A": [[4.366, 0.0, 0.0], [0.0, 13.971, 0.0], [0.0, 0.0, 50.4]], "symbols": "Be Be O O Be Be O O Be Be O O Be Be O O Be Be O O Be Be O O Be Be O O Be Be O O Be Be O O Be Be O O Be Be O O Be Be O O Be Be O O Be Be O O Be Be O O Be Be O O Be Be O O Be Be O O Be Be O O Be Be O O Be Be O O Be Be O O Be Be O O Be Be O O Be Be O O Be Be O O Be Be O O Be Be O O Be Be O O Be Be O O Be Be O O Be Be O O Be Be O O Be Be O O Be Be O O Be Be O O Cd Se Cd Se Cd Se Cd Se Cd Se Cd Se Cd Se Cd Se Cd Se Cd Se Cd Se Cd Se Cd Se Cd Se Cd Se Cd Se Cd Se Cd Se Cd Se Cd Se Cd Se Cd Se Cd Se Cd Se", "substrate_atoms": 144, "positions_from_the_learned_potential_A": [[4.26, 0.61, 6.85], [2.07, 4.05, 6.85], [2.76, 0.76, 6.67], [0.57, 3.9, 6.67], [0.0, 3.09, 7.94], [2.19, 1.57, 7.94], [2.72, 3.11, 7.97], [0.54, 1.55, 7.97], [4.36, 0.77, 9.34], [2.18, 3.89, 9.34], [2.72, 0.78, 9.32], [0.53, 3.88, 9.33], [4.37, 3.1, 10.66], [2.18, 1.55, 10.66], [2.72, 3.1, 10.66], [0.53, 1.55, 10.66], [4.37, 0.78, 12.01], [2.18, 3.88, 12.01], [2.72, 0.78, 12.01], [0.53, 3.88, 12.01], [4.37, 3.1, 13.35], [2.18, 1.55, 13.35], [2.72, 3.1, 13.35], [0.53, 1.55, 13.35], [4.37, 0.78, 14.7], [2.18, 3.88, 14.7], [2.72, 0.78, 14.7], [0.53, 3.88, 14.7], [4.37, 3.1, 16.04], [2.18, 1.55, 16.04], [2.72, 3.1, 16.04], [0.53, 1.55, 16.04], [0.0, 0.77, 17.38], [2.18, 3.89, 17.38], [2.72, 0.78, 17.38], [0.53, 3.88, 17.39], [4.35, 3.1, 18.7], [2.18, 1.56, 18.69], [2.7, 3.11, 18.75], [0.54, 1.55, 18.73], [0.02, 0.74, 20.1], [2.14, 3.93, 20.12], [2.74, 0.77, 20.08], [0.5, 3.88, 20.09], [4.21, 2.93, 21.15], [2.05, 1.69, 21.15], [2.71, 3.06, 21.44], [0.56, 1.59, 21.37], [4.26, 5.27, 6.85], [2.07, 8.71, 6.85], [2.76, 5.41, 6.67], [0.57, 8.56, 6.67], [0.0, 7.75, 7.94], [2.19, 6.23, 7.94], [2.72, 7.77, 7.97], [0.54, 6.21, 7.97], [4.36, 5.43, 9.34], [2.18, 8.54, 9.34], [2.72, 5.44, 9.32], [0.53, 8.53, 9.33], [4.37, 7.76, 10.66], [2.18, 6.21, 10.66], [2.72, 7.76, 10.66], [0.53, 6.21, 10.66], [4.37, 5.43, 12.01], [2.18, 8.54, 12.01], [2.72, 5.43, 12.01], [0.53, 8.54, 12.01], [4.37, 7.76, 13.35], [2.18, 6.21, 13.35], [2.72, 7.76, 13.35], [0.53, 6.21, 13.35], [4.37, 5.43, 14.7], [2.18, 8.54, 14.7], [2.72, 5.43, 14.7], [0.53, 8.54, 14.7], [4.37, 7.76, 16.04], [2.18, 6.21, 16.04], [2.72, 7.76, 16.04], [0.53, 6.21, 16.04], [4.35, 5.44, 17.38], [2.18, 8.53, 17.37], [2.71, 5.43, 17.39], [0.54, 8.54, 17.37], [4.35, 7.76, 18.68], [2.15, 6.21, 18.73], [2.7, 7.75, 18.7], [0.51, 6.2, 18.71], [4.31, 5.45, 20.1], [2.17, 8.55, 20.07], [2.66, 5.44, 20.12], [0.53, 8.55, 20.04], [4.19, 7.62, 21.12], [2.03, 6.38, 21.39], [2.7, 7.8, 21.36], [0.48, 6.28, 21.31], [4.26, 9.92, 6.85], [2.07, 13.37, 6.85], [2.76, 10.07, 6.67], [0.57, 13.22, 6.67], [0.0, 12.4, 7.94], [2.19, 10.88, 7.94], [2.72, 12.42, 7.97], [0.54, 10.87, 7.97], [4.36, 10.09, 9.34], [2.18, 13.2, 9.34], [2.72, 10.09, 9.32], [0.53, 13.19, 9.33], [4.37, 12.42, 10.66], [2.18, 10.87, 10.66], [2.72, 12.42, 10.66], [0.53, 10.87, 10.66], [4.37, 10.09, 12.01], [2.18, 13.19, 12.01], [2.72, 10.09, 12.01], [0.53, 13.19, 12.01], [4.37, 12.42, 13.35], [2.18, 10.87, 13.35], [2.72, 12.42, 13.35], [0.53, 10.87, 13.35], [4.37, 10.09, 14.7], [2.18, 13.19, 14.7], [2.72, 10.09, 14.7], [0.53, 13.19, 14.7], [4.37, 12.42, 16.04], [2.18, 10.87, 16.04], [2.72, 12.42, 16.04], [0.53, 10.87, 16.04], [0.01, 10.09, 17.37], [2.19, 13.2, 17.37], [2.73, 10.09, 17.37], [0.55, 13.2, 17.38], [0.03, 12.42, 18.72], [2.2, 10.87, 18.67], [2.75, 12.43, 18.7], [0.56, 10.87, 18.72], [0.03, 10.07, 20.08], [2.25, 13.19, 20.09], [2.76, 10.08, 20.02], [0.6, 13.19, 20.1], [0.03, 12.3, 21.33], [2.16, 11.02, 21.09], [2.87, 12.35, 21.31], [0.66, 10.84, 21.4], [1.52, 0.31, 42.89], [1.52, 2.69, 43.73], [3.7, 3.29, 42.39], [3.7, 6.0, 42.27], [3.7, 13.81, 39.74], [3.7, 2.49, 39.83], [1.52, 3.29, 38.56], [1.52, 5.94, 38.56], [1.52, 13.77, 36.05], [1.52, 2.45, 36.06], [3.7, 3.29, 34.82], [3.7, 5.94, 34.81], [3.7, 13.77, 32.3], [3.7, 2.45, 32.31], [1.52, 3.29, 31.07], [1.52, 5.94, 31.06], [1.52, 13.77, 28.56], [1.52, 2.45, 28.56], [3.7, 3.3, 27.3], [3.74, 5.94, 27.36], [3.33, 13.67, 24.88], [4.03, 2.32, 24.87], [1.91, 3.33, 23.78], [2.0, 5.87, 23.72], [1.52, 7.29, 42.89], [1.52, 9.67, 43.73], [3.7, 10.27, 42.39], [3.7, 12.99, 42.27], [3.7, 6.83, 39.74], [3.7, 9.47, 39.83], [1.52, 10.27, 38.56], [1.52, 12.92, 38.56], [1.52, 6.78, 36.05], [1.52, 9.43, 36.06], [3.7, 10.27, 34.82], [3.7, 12.92, 34.81], [3.7, 6.78, 32.3], [3.7, 9.43, 32.31], [1.52, 10.27, 31.07], [1.52, 12.92, 31.06], [1.52, 6.78, 28.56], [1.52, 9.43, 28.56], [3.7, 10.21, 27.26], [3.67, 12.87, 27.38], [4.18, 6.68, 24.83], [3.43, 9.32, 24.76], [1.17, 10.53, 23.86], [1.12, 13.08, 23.59]], "relaxed_positions_A": [[4.26, 0.61, 6.85], [2.07, 4.05, 6.85], [2.76, 0.76, 6.67], [0.57, 3.9, 6.67], [0.0, 3.09, 7.94], [2.19, 1.57, 7.94], [2.72, 3.11, 7.97], [0.54, 1.55, 7.97], [4.36, 0.77, 9.34], [2.18, 3.89, 9.34], [2.72, 0.78, 9.32], [0.53, 3.88, 9.33], [4.37, 3.1, 10.66], [2.18, 1.55, 10.66], [2.72, 3.1, 10.66], [0.53, 1.55, 10.66], [4.37, 0.78, 12.01], [2.18, 3.88, 12.01], [2.72, 0.78, 12.01], [0.53, 3.88, 12.01], [4.37, 3.1, 13.35], [2.18, 1.55, 13.35], [2.72, 3.1, 13.35], [0.53, 1.55, 13.35], [4.37, 0.78, 14.7], [2.18, 3.88, 14.7], [2.72, 0.78, 14.7], [0.53, 3.88, 14.7], [4.37, 3.1, 16.04], [2.18, 1.55, 16.04], [2.72, 3.1, 16.04], [0.53, 1.55, 16.04], [0.01, 0.78, 17.39], [2.18, 3.88, 17.4], [2.72, 0.78, 17.39], [0.53, 3.87, 17.39], [4.35, 3.11, 18.72], [2.18, 1.56, 18.71], [2.7, 3.11, 18.76], [0.53, 1.55, 18.73], [0.02, 0.74, 20.12], [2.14, 3.93, 20.15], [2.74, 0.77, 20.1], [0.5, 3.88, 20.11], [4.22, 2.94, 21.2], [2.06, 1.68, 21.2], [2.71, 3.06, 21.46], [0.56, 1.59, 21.38], [4.26, 5.27, 6.85], [2.07, 8.71, 6.85], [2.76, 5.41, 6.67], [0.57, 8.56, 6.67], [0.0, 7.75, 7.94], [2.19, 6.23, 7.94], [2.72, 7.77, 7.97], [0.54, 6.21, 7.97], [4.36, 5.43, 9.34], [2.18, 8.54, 9.34], [2.72, 5.44, 9.32], [0.53, 8.53, 9.33], [4.37, 7.76, 10.66], [2.18, 6.21, 10.66], [2.72, 7.76, 10.66], [0.53, 6.21, 10.66], [4.37, 5.43, 12.01], [2.18, 8.54, 12.01], [2.72, 5.43, 12.01], [0.53, 8.54, 12.01], [4.37, 7.76, 13.35], [2.18, 6.21, 13.35], [2.72, 7.76, 13.35], [0.53, 6.21, 13.35], [4.37, 5.43, 14.7], [2.18, 8.54, 14.7], [2.72, 5.43, 14.7], [0.53, 8.54, 14.7], [4.37, 7.76, 16.04], [2.18, 6.21, 16.04], [2.72, 7.76, 16.04], [0.53, 6.21, 16.04], [4.35, 5.43, 17.39], [2.18, 8.53, 17.38], [2.7, 5.43, 17.39], [0.53, 8.54, 17.37], [4.35, 7.76, 18.69], [2.15, 6.21, 18.75], [2.7, 7.76, 18.71], [0.51, 6.2, 18.71], [4.31, 5.45, 20.12], [2.16, 8.55, 20.09], [2.67, 5.44, 20.13], [0.52, 8.55, 20.05], [4.19, 7.64, 21.16], [2.03, 6.38, 21.4], [2.7, 7.8, 21.36], [0.48, 6.29, 21.32], [4.26, 9.92, 6.85], [2.07, 13.37, 6.85], [2.76, 10.07, 6.67], [0.57, 13.22, 6.67], [0.0, 12.4, 7.94], [2.19, 10.88, 7.94], [2.72, 12.42, 7.97], [0.54, 10.87, 7.97], [4.36, 10.09, 9.34], [2.18, 13.2, 9.34], [2.72, 10.09, 9.32], [0.53, 13.19, 9.33], [4.37, 12.42, 10.66], [2.18, 10.87, 10.66], [2.72, 12.42, 10.66], [0.53, 10.87, 10.66], [4.37, 10.09, 12.01], [2.18, 13.19, 12.01], [2.72, 10.09, 12.01], [0.53, 13.19, 12.01], [4.37, 12.42, 13.35], [2.18, 10.87, 13.35], [2.72, 12.42, 13.35], [0.53, 10.87, 13.35], [4.37, 10.09, 14.7], [2.18, 13.19, 14.7], [2.72, 10.09, 14.7], [0.53, 13.19, 14.7], [4.37, 12.42, 16.04], [2.18, 10.87, 16.04], [2.72, 12.42, 16.04], [0.53, 10.87, 16.04], [0.01, 10.09, 17.38], [2.19, 13.2, 17.38], [2.72, 10.09, 17.37], [0.54, 13.2, 17.38], [0.03, 12.42, 18.73], [2.2, 10.87, 18.68], [2.74, 12.43, 18.71], [0.56, 10.87, 18.72], [0.03, 10.08, 20.1], [2.24, 13.19, 20.11], [2.75, 10.08, 20.03], [0.59, 13.19, 20.1], [0.02, 12.29, 21.34], [2.15, 11.01, 21.13], [2.86, 12.34, 21.33], [0.66, 10.84, 21.41], [1.53, 0.29, 42.96], [1.54, 2.67, 43.8], [3.72, 3.27, 42.46], [3.72, 5.99, 42.34], [3.72, 13.79, 39.81], [3.71, 2.47, 39.9], [1.53, 3.27, 38.63], [1.53, 5.92, 38.63], [1.53, 13.75, 36.12], [1.53, 2.43, 36.13], [3.72, 3.27, 34.89], [3.72, 5.92, 34.88], [3.72, 13.75, 32.38], [3.72, 2.43, 32.38], [1.53, 3.27, 31.14], [1.53, 5.92, 31.14], [1.53, 13.75, 28.63], [1.53, 2.43, 28.63], [3.72, 3.29, 27.41], [3.75, 5.93, 27.42], [3.32, 13.68, 24.96], [4.02, 2.32, 24.94], [1.87, 3.32, 23.9], [2.03, 5.86, 23.76], [1.53, 7.28, 42.96], [1.54, 9.66, 43.8], [3.72, 10.26, 42.46], [3.72, 12.97, 42.34], [3.72, 6.81, 39.81], [3.71, 9.46, 39.9], [1.53, 10.26, 38.63], [1.53, 12.91, 38.63], [1.53, 6.76, 36.12], [1.53, 9.41, 36.13], [3.72, 10.26, 34.89], [3.72, 12.91, 34.88], [3.72, 6.76, 32.38], [3.72, 9.41, 32.38], [1.53, 10.26, 31.14], [1.53, 12.91, 31.14], [1.53, 6.76, 28.63], [1.53, 9.41, 28.63], [3.71, 10.2, 27.35], [3.68, 12.85, 27.44], [4.2, 6.67, 24.91], [3.45, 9.32, 24.82], [1.2, 10.55, 23.98], [1.11, 13.09, 23.66]], "largest_force_eV_per_A": 0.041}, "run_times": ["structure search with the learned potential PET-MAD and D3 (192 atoms): 690 s on 16 vCPUs (AMD EPYC).", "r²SCAN+rVV10 potentials and edges of a bulk crystal in our DFT code, 2 runs (4 atoms): 3 to 6 s each on 16 vCPUs (AMD EPYC).", "HSE06 band edges of a bulk crystal in our DFT code, 2 runs (4 atoms): 4 to 26 s each on 16 vCPUs (AMD EPYC, Intel Xeon).", "r²SCAN+rVV10 relaxation of a slab in our DFT code, 3 runs (48 to 192 atoms): 44 to 467 s each on 16 vCPUs (AMD EPYC).", "r²SCAN+rVV10 single point of a slab in our DFT code, 3 runs (48 to 192 atoms): 49 to 243 s each on 16 vCPUs (AMD EPYC, Intel Xeon)."]}